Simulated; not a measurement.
{"property": "segregation of a dopant, solute or vacancy to a planar fault", "host": "C", "host_structure": "diamond-cubic", "fault": "intrinsic stacking fault on (1 1 1)", "guest": "Ga on a site of C, neutral, with its carrier, as in a heavily doped crystal", "series": ["Guests on sites of C at the intrinsic stacking fault on (1 1 1) in diamond-cubic C"], "definition": "A segregation energy is that of the cell with the guest at a site, less that with it at the reference, 10.6 Å from the fault's middle. A negative one means that the fault binds the guest. The record is for this charge alone, which needn't be the stable one. The dopant's carrier stays in the cell, at 6.7×10²⁰ per cm³, so a shallow one stands for a heavily doped crystal, and not for a lone neutral dopant.", "method": "r²SCAN in VASP 6.6.1, with plane waves and PAW, in a fixed periodic cell of 264 sites, in which the faults lie 23 Å apart and the guest 8.7 Å from its images. The learned potential PET-MAD, which knows no charge, relaxed 24 starts, with the guest or its neighbours pushed off each site. r²SCAN relaxed every atom, from each ideal site, shaken and without symmetry. It took the PAW files C and Ga_d, and our own optimiser moved the atoms. Any Bader charges are critic2's, on VASP's grid, and any moments are within the PAW spheres. The plane waves had a cutoff of 500 eV, with Gaussian smearing of 0.05 eV, and energies are taken to zero width. It was relaxed on 4×4×1 k-points, and its energy is on 8×8×2. Each final structure was run with and without spin, on the coarser mesh, unless it had closed shells and a gap of over 0.4 eV, and the lower state kept. HSE06 and PBEsol repeated the main sites as single points on r²SCAN's structures, at 500 and 500 eV. The structures were scaled by 0.998 for PBEsol, which brings the pure host to that functional's own volume. HSE06 began from r²SCAN's spin, at the one k-point (¼, ¼, ¼) and with a coarser grid for the orbitals, and its energies add r²SCAN's change from those to its own mesh and grid. There is no spin–orbit coupling, and no vibration or temperature. Neighbours are listed out to 1.88 Å, or to 1.22 times the nearest one's distance if that is more. The clean fault's and the perfect crystal's values are from smaller cells, with their own meshes and cutoffs.", "known_errors": "No segregation energy has been checked against a measurement. Wider or longer cells moved ten guests' energies by 0.003 eV (3%) on average, and at most by 0.019. A search with about three times the starts, and harder shakes, changed one of 32 cases drawn at random by over 0.01 eV: an interstitial H, by 0.08. None of those guests had a lone pair. Any checks and tests that are quoted were made in another program, our DFT code, on like cells. On 33 cases in semiconductors, the two programs' segregation energies differed on average by 0.005 eV (2%) in r²SCAN and 0.004 (2%) in HSE06, and at most by 0.04 of 1.5 eV.", "doubts": ["Some of these results are doubtful; see the notes after them."], "segregation_energy_on_the_site_nearest_the_fault's_middle_eV": {"r2SCAN": -0.673, "HSE06": -0.664, "PBEsol": -0.636}, "agreement": "The methods agree on the sign. They span 0.037, or 6% of their mean size.", "sites": [{"height_ang": -0.26, "segregation_energy_eV": {"r2SCAN": -0.673, "HSE06": -0.664, "PBEsol": -0.636}, "r2SCAN": {"without_the_guest": {"stacking": "hexagonal", "neighbours_ang": "3 C at 1.545, 1 C at 1.564"}, "neighbours_ang": "1 C at 1.781, 3 C at 1.805", "move_off_the_site_ang": 0.02, "bader_charge_e": 1.3, "segregation_on_the_coarser_mesh_eV": -0.671}}, {"height_ang": -1.82, "segregation_energy_eV": {"r2SCAN": -0.316, "HSE06": -0.313, "PBEsol": -0.306}, "r2SCAN": {"without_the_guest": {"stacking": "hexagonal", "neighbours_ang": "3 C at 1.543, 1 C at 1.564"}, "neighbours_ang": "1 C at 1.773, 3 C at 1.794", "move_off_the_site_ang": 0.02, "bader_charge_e": 1.3, "segregation_on_the_coarser_mesh_eV": -0.314}}, {"height_ang": -2.34, "segregation_energy_eV": {"r2SCAN": -0.313}, "r2SCAN": {"without_the_guest": {"stacking": "cubic", "neighbours_ang": "4 C at 1.542"}, "neighbours_ang": "1 C at 1.775, 3 C at 1.801", "move_off_the_site_ang": 0.01, "bader_charge_e": 1.3, "segregation_on_the_coarser_mesh_eV": -0.313}}, {"height_ang": -3.88, "segregation_energy_eV": {"r2SCAN": 0.067}, "r2SCAN": {"without_the_guest": {"stacking": "cubic", "neighbours_ang": "4 C at 1.541"}, "neighbours_ang": "1 C at 1.768, 3 C at 1.790", "move_off_the_site_ang": 0.0, "bader_charge_e": 1.3, "segregation_on_the_coarser_mesh_eV": 0.069}}, {"height_ang": -10.05, "segregation_energy_eV": {"r2SCAN": 0.0}, "r2SCAN": {"without_the_guest": {"stacking": "cubic", "neighbours_ang": "4 C at 1.542"}, "neighbours_ang": "1 C at 1.777, 3 C at 1.791", "move_off_the_site_ang": 0.02, "bader_charge_e": 1.3, "segregation_on_the_coarser_mesh_eV": 0.0}}, {"height_ang": 10.57, "role": "the reference", "stands_at_eV": 0.0, "r2SCAN": {"without_the_guest": {"stacking": "cubic", "neighbours_ang": "4 C at 1.542"}, "neighbours_ang": "1 C at 1.777, 3 C at 1.791", "move_off_the_site_ang": 0.02, "bader_charge_e": 1.3}}], "relaxation_volume_at_the_reference_from_the_cell's_pressure_r2SCAN_ang3": 10.8, "clean_fault_r2SCAN": {"energy_mJ_per_m2": 287, "expansion_along_the_normal_ang": 0.058, "volume_for_each_site_ang3": 5.66}, "perfect_crystal_r2SCAN": {"space_group": "Fd-3m (227)", "unstrained_cell_to_which_the_indices_refer": {"a_ang": 3.561, "b_ang": 3.561, "c_ang": 3.561, "alpha": 90.0, "beta": 90.0, "gamma": 90.0}, "bulk_modulus_at_fixed_shape_and_sites_GPa": 452, "unstrained_gap_on_its_own_denser_mesh_eV": 4.36}, "structures_r2SCAN": {"about": "The atoms are those nearest the guest, in Å from it, with z along the fault's normal.", "cell_ang": [[7.554, -4.361, 0.0], [0.0, 8.722, 0.0], [0.0, 0.0, 22.672]], "at_a_height_of_-0.26_ang": ["Ga 0.000 0.000 0.000", "C 0.000 0.000 -1.781", "C 1.460 0.843 0.644", "C 0.000 -1.686 0.643", "C -1.460 0.843 0.644", "C 1.296 2.207 0.034", "C 2.559 0.019 0.034", "C -1.263 -2.226 0.034", "C 1.263 -2.226 0.034", "C -2.560 0.019 0.034", "C -1.296 2.207 0.034", "C 1.270 0.733 -2.125", "C 0.000 -1.467 -2.125", "C -1.271 0.733 -2.125", "C 1.302 0.751 2.142", "C 0.000 -1.503 2.141", "C -1.301 0.751 2.141", "C 0.000 0.000 2.635"], "at_the_reference": ["Ga 0.000 0.000 0.000", "C 0.000 0.000 1.777", "C 1.455 0.840 -0.622", "C 0.000 -1.679 -0.622", "C -1.455 0.839 -0.622", "C 1.293 2.208 -0.026", "C 2.559 0.015 -0.026", "C 1.266 -2.224 -0.026", "C -1.294 2.208 -0.026", "C -1.266 -2.224 -0.026", "C -2.559 0.015 -0.026", "C -1.270 -0.733 2.107", "C 1.269 -0.733 2.107", "C 0.000 1.466 2.107", "C 1.297 0.749 -2.109", "C 0.000 -1.498 -2.109", "C -1.297 0.748 -2.108"]}, "notes_on_the_results": {"doubts": ["In HSE06 a structure had a closed gap at its one k-point."]}, "run_times": ["r²SCAN relaxation of the perfect crystal, in VASP (2 atoms): 87 s on 16 vCPUs (AMD EPYC).", "r²SCAN relaxation of a fault, with single points of it and of the perfect crystal, in VASP (22 atoms): 213 s on 32 vCPUs (AMD EPYC).", "a search of a guest's sites and forms on the learned potential PET-MAD (264 atoms): 270 s on 16 vCPUs (Intel Xeon).", "r²SCAN runs of the wide cell without a guest, in VASP, 2 runs (264 atoms): 1,564 to 17,678 s each on 32 vCPUs (AMD EPYC).", "r²SCAN relaxation and single point of a guest at one site, in VASP, 6 runs (264 atoms): 24,915 to 55,208 s each on 32 vCPUs (AMD EPYC, Intel Xeon).", "HSE06 single points on r²SCAN's structures, in VASP, 3 runs (264 atoms): 1,762 to 20,136 s each on 32 vCPUs (AMD EPYC, Intel Xeon).", "PBEsol search for the perfect crystal's volume, in VASP (2 atoms): 15 s on 16 vCPUs (AMD EPYC).", "PBEsol single points on r²SCAN's structures, in VASP, 3 runs (264 atoms): 7,478 to 10,392 s each on 32 vCPUs (AMD EPYC)."]}